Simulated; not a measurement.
{"formula": "AgBi4F13", "space_group": "I-4", "property": "orbital make-up of the electronic states", "method": {"name": "r²SCAN, with Löwdin's projections of the states", "program": "our DFT code", "known_error": "In our tests on 61 crystals, our DFT code and VASP agreed within 0.05 eV on a centre and 1 point on a share nine times in ten, but another choice of orbitals often changes a share by 10 to 60% of itself, and typically moves a centre by 0.1 eV, or by 0.3 for an early metal's d and 0.7 for a metal's p."}, "notes": ["Our DFT code projects the states on free atoms' orbitals, made orthogonal by Löwdin's method, and our own script averages over energy, so counts and shares are approximate.", "A shell's centre is the mean energy of the middle 80% of its filled states, over all its element's atoms, and its marks are the means around their 10% and 90% points. Its count includes its share of the bonds, so a formally empty shell has one too.", "What a shell has below the lowest energy that is counted, as in the 2s bands of N, O and F, is left out, so its count can be short.", "Energies are from the valence-band top, and states are counted down to −12 eV, or −17 for Bi 6s. A shell may have gaps between its marks, so its centre is a mean and needn't be a level. Weight in a distant band can pull a mark far out, and the centre too.", "The shares of the highest filled and the lowest empty state are means over any states that are degenerate with them. Those within 0.3 eV can differ, since a flatter band nearby can outweigh that state.", "The rest of the states lies in shells that aren't named, such as most elements' outer s, or in no orbital, as between the atoms. Most metals' empty p shells aren't projected on, so their neighbours' counts and shares take in part of that weight.", "These states are calculated without spin–orbit coupling, which would split Bi 6p.", "The remaining notes are on the crystal's structure and ground state.", "r²SCAN puts Cu's and Ag's filled d levels too high, so such a compound's gap is typically 1 to 2 eV too narrow, and can close.", "With spin–orbit coupling a gap in r²SCAN is usually too narrow, so it needn't be nearer the real one than the gap without."], "values": {"filled_shells": {"Ag 4d": {"electrons_per_atom": 9.9, "centre_eV": -0.29, "lower_mark_eV": -1.6, "upper_mark_eV": 0.0}, "Bi 6s": {"electrons_per_atom": 1.9, "centre_eV": -8.06, "lower_mark_eV": -10.1, "upper_mark_eV": -1.6}, "Bi 6p": {"electrons_per_atom": 1.0, "centre_eV": -4.89, "lower_mark_eV": -5.6, "upper_mark_eV": -3.0}, "F 2p": {"electrons_per_atom": 5.6, "centre_eV": -3.61, "lower_mark_eV": -5.5, "upper_mark_eV": -2.2}}, "shares_within_0.3_eV_of_the_valence_band_top_percent": {"Ag 4d": 88, "F 2p": 11, "the rest": 1}, "shares_within_0.3_eV_of_the_conduction_band_bottom_percent": {"Bi 6p": 56, "F 2p": 11, "Bi 6s": 2, "the rest": 31}, "shares_of_the_highest_filled_state_percent": {"Ag 4d": 85, "F 2p": 13, "Bi 6s": 1, "the rest": 1}, "shares_of_the_lowest_empty_state_percent": {"Bi 6p": 63, "F 2p": 11, "Bi 6s": 1, "the rest": 25}}, "structure": {"cell": {"a": 9.093, "c": 6.043}, "sites": [["Ag", "2a", 0, 0, 0], ["Bi", "8g", 0.0618, 0.2976, 0.5095], ["F", "2c", 0, 0.5, 0.25], ["F", "8g", 0.0665, 0.3588, 0.8935], ["F", "8g", 0.0834, 0.8588, 0.6871], ["F", "8g", 0.1204, 0.7704, 0.2765]], "relaxed_in": "r²SCAN", "starting_structure": "a guess, made by putting other elements into another crystal's structure, and relaxing or resizing it with learned potentials"}, "ground_state": {"method": "r²SCAN", "program": "our DFT code", "energy_above_hull_meV_per_atom": 0, "magnetic_order": "none"}, "run_times": {"this_property": ["Our DFT code, r²SCAN single point with density of states (18 atoms, 5×5×5 k-mesh, 11×11×11 k-mesh for the density of states): 54 s on 16 vCPUs (AMD EPYC)."]}}